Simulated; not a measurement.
{"series": "Conductors' bare films of about 3 nm in thickness", "what_changes": "the conductor and its orientation, and with them the thickness, which is within 15% of that", "about": "These values are gathered from the members' own records, and the series may have further members that aren't given here. A pair of members is compared in the methods that have both. The methods disagree on it if two put it in opposite orders, each by more than any stated margin, and it's otherwise too close to tell if one is within that margin. Signs are counted likewise. A percentage is null where the mean size is within the margin. Agreement between methods doesn't show that they're right.", "quantities": [{"quantity": "the ballistic conductance per area, in 1/(fΩ m²)", "methods_and_checks": [{"for": ["the 3.03 nm (110) film of Cu (fcc), along [1-10]", "the 3.04 nm (100) film of Cu (fcc), along [011]", "the 3.10 nm (111) film of Cu (fcc), along [10-1]", "the 2.83 nm (110) film of CuAl2 (θ phase) with both faces ending in Al that, as cut, lies 0.77 Å above the next layer, of Cu, along [001]", "the 2.84 nm (10-10) film of Ni2Al3 (D513) with both faces ending in Al, along [1-210]", "the 2.84 nm (111) film of Al2Sc (C15) with both faces ending in Al that, as cut, lies 1.64 Å above the next layer, of Sc, along [10-1]", "the 2.87 nm (100) film of NiSi2 (fluorite) with both faces ending in Si, along [011]", "the 2.87 nm (100) film of ScAl (CsCl type) with both faces ending in Al, along [010]", "the 2.88 nm (101) film of Al3Ti (D022) with both faces ending in Al that, as cut, lies 0.87 Å above the next layer, of Al, along [010]", "the 2.90 nm (10-11) film of Ti (hcp) with both faces ending in Ti that, as cut, lies 0.37 Å above the next layer, along [1-210]", "the 2.90 nm (100) film of CuAl2 (θ phase) with both faces ending in Al that, as cut, lies 1.09 Å above the next layer, of Al, along [001]", "the 2.91 nm (10-10) film of Cu2Al3 (D513) with both faces ending in Al, along [1-210]", "the 2.93 nm (001) film of TaAs (TaAs type) whose faces are the two unlike sides of one cut, with the upper ending in Ta, along [010]", "the 2.93 nm (010) film of TiSi2 (C49) with both faces ending in Si that, as cut, lies 1.99 Å above the next layer, of Ti, along [100]", "the 2.93 nm (100) film of TiSi (FeB type) with both faces ending in Ti that, as cut, lies 0.86 Å above the next layer, of Si, along [010]", "the 2.94 nm (11-20) film of TaN (WC type), along [0001]", "the 2.94 nm (112) film of NbAs (TaAs type) whose faces are the two unlike sides of one cut, with the upper ending in Nb, along [1-10]", "the 2.95 nm (001) film of NbAs (TaAs type) whose faces are the two unlike sides of one cut, with the upper ending in Nb, along [010]", "the 2.95 nm (110) film of TiAl (L10) with both faces ending in Al, along [1-10]", "the 2.96 nm (100) film of TiN (rock salt), along [011]", "the 2.96 nm (110) film of Al (fcc), along [1-10]", "the 2.97 nm (111) film of CoSi2 (fluorite) with both faces ending in Si that, as cut, lies 1.53 Å above the next layer, of Si, along [10-1]", "the 2.97 nm (112) film of Al3Ti (D022), along [11-1]", "the 2.98 nm (001) film of TiSi2 (C54), along [1-10]", "the 2.99 nm (0001) film of Cu2Al3 (D513) with both faces ending in Al that, as cut, lies 0.95 Å above the next layer, of Cu, along [11-20]", "the 2.99 nm (100) film of Al (fcc), along [011]", "the 2.99 nm (110) film of TiN (rock salt), along [1-10]", "the 2.99 nm (111) film of Al (fcc), along [10-1]", "the 3.00 nm (010) film of NiSi (MnP type), along [100]", "the 3.00 nm (100) film of NiAl (CsCl type) with both faces ending in Al, along [010]", "the 3.00 nm (101) film of CuAl2 (θ phase) with both faces ending in Al that, as cut, lies 0.34 Å above the next layer, of Cu, along [1-1-1]", "the 3.01 nm (0001) film of Ti (hcp), along [11-20]", "the 3.01 nm (110) film of CoSi2 (fluorite), along [1-10]", "the 3.01 nm (111) film of TiAl (L10), along [1-10]", "the 3.02 nm (111) film of ScAl (CsCl type) with both faces ending in Al, along [10-1]", "the 3.03 nm (110) film of Al3Sc (L12) with both faces ending in Al, along [001]", "the 3.04 nm (110) film of NiAl (CsCl type), along [001]", "the 3.05 nm (001) film of TiAl (L10) with both faces ending in Al, along [1-10]", "the 3.05 nm (10-10) film of Ru (hcp) with both faces ending in Ru that, as cut, lies 0.78 Å above the next layer, along [1-210]", "the 3.05 nm (10-10) film of Ti (hcp) with both faces ending in Ti that, as cut, lies 0.85 Å above the next layer, along [1-210]", "the 3.05 nm (110) film of NiSi2 (fluorite), along [1-10]", "the 3.06 nm (001) film of NiSi (MnP type) with both faces ending in Si that, as cut, lies 0.59 Å above the next layer, of Ni, along [010]", "the 3.06 nm (100) film of Al3Sc (L12) with both faces ending in Al, along [010]", "the 3.06 nm (111) film of NiAl (CsCl type) with both faces ending in Al, along [10-1]", "the 3.06 nm (111) film of TiN (rock salt) with both faces ending in Ti, along [10-1]", "the 3.07 nm (100) film of CoSi (B20) with both faces ending in Co and Si that, as cut, lies 1.32 Å above the next layer, of Co and Si, along [010]", "the 3.07 nm (100) film of NiSi (MnP type) with both faces ending in Si that, as cut, lies 0.87 Å above the next layer, of Ni, along [010]", "the 3.07 nm (111) film of Al3Sc (L12), along [10-1]", "the 3.07 nm (111) film of CoSi2 (fluorite) with both faces ending in Si that, as cut, lies 0.77 Å above the next layer, of Co, along [10-1]", "the 3.09 nm (010) film of TiSi2 (C54) with both faces ending in Si that, as cut, lies 0.72 Å above the next layer, of Ti, along [100]", "the 3.10 nm (0001) film of Al3Ir (space group P6_3/mmc) with both faces ending in Al that, as cut, lies 1.32 Å above the next layer, of Al and Ir, along [11-20]", "the 3.10 nm (100) film of CoSi2 (fluorite) with both faces ending in Si, along [011]", "the 3.10 nm (110) film of CoSi (B20) with both faces ending in Si that, as cut, lies 0.58 Å above the next layer, of Co and Si, along [001]", "the 3.10 nm (110) film of PtAl (B20) with both faces ending in Al that, as cut, lies 0.65 Å above the next layer, of Al and Pt, along [001]", "the 3.10 nm (110) film of ScAl (CsCl type), along [001]", "the 3.10 nm (111) film of TiSi2 (C54) with both faces ending in Si that, as cut, lies 0.28 Å above the next layer, of Si, along [1-10]", "the 3.11 nm (110) film of CuAl2 (θ phase) with both faces ending in Al that, as cut, lies 1.35 Å above the next layer, of Al, along [001]", "the 3.11 nm (111) film of NiSi2 (fluorite) with both faces ending in Si that, as cut, lies 0.78 Å above the next layer, of Ni, along [10-1]", "the 3.13 nm (100) film of RhAl (CsCl type) with both faces ending in Al, along [010]", "the 3.14 nm (100) film of IrAl (CsCl type) with both faces ending in Al, along [010]", "the 3.21 nm (001) film of Al3Ti (D022) with both faces ending in Al, along [010]"], "about": "Plane-wave DFT in VASP, for perfect, free-standing cuts through the crystal, relaxed in r²SCAN in their shortest repeat, and scaled to each other method's lattice. Sizes are nominal. The ballistic conductance counts the open channels at 300 K, and isn't a resistivity. It hasn't been checked against measurements."}, {"for": ["the 2.80 nm (001) film of Al3Zr (D023) with both faces ending in Al that, as cut, lies 2.14 Å above the next layer, of Al and Zr, along [010]", "the 2.83 nm (001) film of Os2Al3 (Os2Al3 type) with both faces ending in Al that, as cut, lies 1.26 Å above the next layer, of Os, along [010]", "the 2.85 nm (001) film of TaP (TaAs type) whose faces are the two unlike sides of one cut, with the upper ending in Ta, along [100]", "the 2.86 nm (001) film of Ru2Al3 (Os2Al3 type) with both faces ending in Al that, as cut, lies 1.26 Å above the next layer, of Ru, along [010]", "the 2.88 nm (001) film of Al3Hf (D022) with both faces ending in Al, along [010]", "the 2.90 nm (0001) film of Re (hcp), along [11-20]", "the 2.90 nm (100) film of AuAl2 (fluorite) with both faces ending in Al, along [011]", "the 2.90 nm (100) film of TaC (rock salt), along [011]", "the 2.90 nm (110) film of Mo (bcc), along [1-1-1]", "the 2.91 nm (110) film of OsSi (CsCl type), along [001]", "the 2.92 nm (110) film of PtAl2 (fluorite), along [1-10]", "the 2.92 nm (110) film of W (bcc), along [1-1-1]", "the 2.92 nm (111) film of TaN (rock salt) with both faces ending in Ta, along [10-1]", "the 2.92 nm (112) film of TaAs (TaAs type) whose faces are the two unlike sides of one cut, with the upper ending in Ta, along [1-10]", "the 2.93 nm (100) film of HfN (rock salt), along [011]", "the 2.93 nm (100) film of PtAl (B20) with both faces ending in Al and Pt that, as cut, lies 0.92 Å above the next layer, of Al and Pt, along [010]", "the 2.94 nm (0001) film of Ta2N (anti-CdI2 type) with both faces ending in Ta that, as cut, lies 1.26 Å above the next layer, of N, along [11-20]", "the 2.94 nm (110) film of MoSi2 (C11b), along [1-1-1]", "the 2.95 nm (10-11) film of Re (hcp) with both faces ending in Re that, as cut, lies 0.35 Å above the next layer, along [1-210]", "the 2.95 nm (110) film of RhAl (CsCl type), along [001]", "the 2.95 nm (110) film of RuAl (CsCl type), along [001]", "the 2.95 nm (110) film of WSi2 (C11b), along [1-1-1]", "the 2.96 nm (101) film of Al3Hf (D022) with both faces ending in Al that, as cut, lies 0.90 Å above the next layer, of Al, along [010]", "the 2.96 nm (101) film of MoSi2 (C11b) with both faces ending in Si that, as cut, lies 0.99 Å above the next layer, of Mo, along [010]", "the 2.96 nm (101) film of Pt2Si (space group I4/mmm) with both faces ending in Pt that, as cut, lies 0.82 Å above the next layer, of Si, along [010]", "the 2.96 nm (110) film of IrAl (CsCl type), along [001]", "the 2.96 nm (110) film of Rh (fcc), along [1-10]", "the 2.96 nm (111) film of Ta (bcc), along [10-1]", "the 2.97 nm (101) film of WSi2 (C11b) with both faces ending in Si that, as cut, lies 0.99 Å above the next layer, of W, along [010]", "the 2.97 nm (110) film of AuAl2 (fluorite), along [1-10]", "the 2.97 nm (110) film of OsAl (CsCl type), along [001]", "the 2.97 nm (111) film of Nb (bcc), along [10-1]", "the 2.97 nm (111) film of OsSi (CsCl type) with both faces ending in Si, along [10-1]", "the 2.97 nm (111) film of TaC (rock salt) with both faces ending in Ta, along [10-1]", "the 2.98 nm (0001) film of WC (WC type) with both faces ending in W, along [11-20]", "the 2.98 nm (100) film of Ta (bcc), along [001]", "the 2.98 nm (100) film of ZrN (rock salt), along [011]", "the 2.99 nm (0001) film of Ru (hcp), along [11-20]", "the 2.99 nm (10-10) film of Pt2Al3 (space group P-3m1) with both faces ending in Al, along [1-210]", "the 2.99 nm (100) film of Nb (bcc), along [001]", "the 2.99 nm (111) film of HfN (rock salt) with both faces ending in Hf, along [10-1]", "the 3.00 nm (10-10) film of Pd2Al3 (D513) with both faces ending in Al, along [1-210]", "the 3.00 nm (100) film of Mo (bcc), along [001]", "the 3.00 nm (110) film of Ir (fcc), along [1-10]", "the 3.00 nm (111) film of Mo (bcc), along [10-1]", "the 3.01 nm (100) film of W (bcc), along [001]", "the 3.01 nm (11-20) film of Os (hcp), along [0001]", "the 3.01 nm (111) film of RhAl (CsCl type) with both faces ending in Al, along [10-1]", "the 3.01 nm (111) film of RuAl (CsCl type) with both faces ending in Al, along [10-1]", "the 3.02 nm (0001) film of MoP (WC type) with both faces ending in Mo, along [11-20]", "the 3.02 nm (0001) film of MoP (WC type) with both faces ending in P, along [11-20]", "the 3.02 nm (0001) film of Os (hcp), along [11-20]", "the 3.02 nm (111) film of W (bcc), along [10-1]", "the 3.03 nm (0001) film of TaN (WC type) with both faces ending in Ta, along [11-20]", "the 3.03 nm (10-10) film of WC (WC type) whose faces are the two unlike sides of one cut, with the upper ending in C, along [0001]", "the 3.03 nm (111) film of IrAl (CsCl type) with both faces ending in Al, along [10-1]", "the 3.03 nm (111) film of OsAl (CsCl type) with both faces ending in Al, along [10-1]", "the 3.04 nm (100) film of Rh (fcc), along [011]", "the 3.04 nm (110) film of Ta (bcc), along [1-1-1]", "the 3.04 nm (111) film of ZrN (rock salt) with both faces ending in Zr, along [10-1]", "the 3.04 nm (112) film of TaP (TaAs type) whose faces are the two unlike sides of one cut, with the upper ending in Ta, along [1-10]", "the 3.05 nm (10-10) film of TaN (WC type) whose faces are the two unlike sides of one cut, with the upper ending in Ta, along [0001]", "the 3.05 nm (110) film of Ag (fcc), along [1-10]", "the 3.05 nm (110) film of Nb (bcc), along [1-1-1]", "the 3.05 nm (112) film of Al3Hf (D022), along [11-1]", "the 3.06 nm (100) film of RuSi (CsCl type) with both faces ending in Si, along [010]", "the 3.06 nm (11-20) film of WC (WC type), along [0001]", "the 3.06 nm (110) film of Au (fcc), along [1-10]", "the 3.07 nm (100) film of CoSi (B20) with both faces ending in Co and Si that, as cut, lies 0.87 Å above the next layer, of Co and Si, along [010]", "the 3.07 nm (112) film of NbP (TaAs type) whose faces are the two unlike sides of one cut, with the upper ending in Nb, along [1-10]", "the 3.08 nm (001) film of Pt2Si (space group I4/mmm) with both faces ending in Si, along [010]", "the 3.08 nm (10-10) film of MoP (WC type) whose faces are the two unlike sides of one cut, with the upper ending in P, along [0001]", "the 3.08 nm (100) film of Ag (fcc), along [011]", "the 3.08 nm (100) film of Ir (fcc), along [011]", "the 3.08 nm (100) film of TaN (rock salt), along [011]", "the 3.08 nm (111) film of Ag (fcc), along [10-1]", "the 3.08 nm (111) film of Rh (fcc), along [10-1]", "the 3.09 nm (10-10) film of Os (hcp) with both faces ending in Os that, as cut, lies 0.79 Å above the next layer, along [1-210]", "the 3.09 nm (100) film of OsSi (CsCl type) with both faces ending in Si, along [010]", "the 3.09 nm (101) film of Os2Al3 (Os2Al3 type) with both faces ending in Al that, as cut, lies 0.59 Å above the next layer, of Al, along [010]", "the 3.10 nm (0001) film of Pd2Al3 (D513) with both faces ending in Al that, as cut, lies 1.02 Å above the next layer, of Pd, along [11-20]", "the 3.10 nm (100) film of Au (fcc), along [011]", "the 3.10 nm (111) film of Au (fcc), along [10-1]", "the 3.11 nm (0001) film of Pt2Al3 (space group P-3m1) with both faces ending in Al that, as cut, lies 0.97 Å above the next layer, of Pt, along [11-20]", "the 3.11 nm (10-10) film of Re (hcp) with both faces ending in Re that, as cut, lies 0.80 Å above the next layer, along [1-210]", "the 3.11 nm (111) film of Ir (fcc), along [10-1]", "the 3.12 nm (001) film of WSi2 (C11b) with both faces ending in Si that, as cut, lies 1.29 Å above the next layer, of W, along [010]", "the 3.12 nm (111) film of AuAl2 (fluorite) with both faces ending in Al that, as cut, lies 0.87 Å above the next layer, of Au, along [10-1]", "the 3.13 nm (001) film of MoSi2 (C11b) with both faces ending in Si that, as cut, lies 1.29 Å above the next layer, of Mo, along [010]", "the 3.13 nm (100) film of RuAl (CsCl type) with both faces ending in Al, along [010]", "the 3.14 nm (001) film of IrSi (MnP type) with both faces ending in Si that, as cut, lies 0.89 Å above the next layer, of Ir, along [010]", "the 3.15 nm (100) film of OsAl (CsCl type) with both faces ending in Al, along [010]", "the 3.15 nm (100) film of PtAl2 (fluorite) with both faces ending in Al, along [011]", "the 3.16 nm (010) film of HfSi2 (C49) with both faces ending in Si that, as cut, lies 2.10 Å above the next layer, of Hf, along [001]", "the 3.22 nm (010) film of ZrSi2 (C49) with both faces ending in Si that, as cut, lies 2.14 Å above the next layer, of Zr, along [001]"], "about": "Plane-wave DFT in VASP, for perfect, free-standing cuts through the crystal, relaxed in r²SCAN in their shortest repeat, and scaled to each other method's lattice. PBEsol+SOC has spin–orbit coupling. Sizes are nominal. The ballistic conductance counts the open channels at 300 K, and isn't a resistivity. It hasn't been checked against measurements."}, {"for": ["the 2.94 nm (100) film of Co (fcc), along [011]", "the 2.94 nm (100) film of Ni (fcc), along [011]", "the 2.94 nm (110) film of Co (fcc), along [1-10]", "the 2.94 nm (110) film of Ni (fcc), along [1-10]", "the 2.96 nm (100) film of CoAl (CsCl type) with both faces ending in Al, along [010]", "the 2.97 nm (0001) film of Co (hcp), along [11-20]", "the 2.98 nm (10-10) film of Co (hcp) with both faces ending in Co that, as cut, lies 0.71 Å above the next layer, along [1-210]", "the 2.99 nm (110) film of CoAl (CsCl type), along [001]", "the 3.00 nm (111) film of Co (fcc), along [10-1]", "the 3.00 nm (111) film of Ni (fcc), along [10-1]", "the 3.02 nm (111) film of CoAl (CsCl type) with both faces ending in Al, along [10-1]"], "about": "Plane-wave DFT in VASP, for perfect, free-standing cuts through the crystal, relaxed in PBEsol in their shortest repeat, and scaled to each other method's lattice. Sizes are nominal. The ballistic conductance counts the open channels at 300 K, and isn't a resistivity. It hasn't been checked against measurements."}, {"for": ["the 2.94 nm (100) film of Pt (fcc), along [011]", "the 2.94 nm (111) film of Pt (fcc), along [10-1]", "the 3.05 nm (110) film of Pt (fcc), along [1-10]"], "about": "Plane-wave DFT in VASP, for perfect, free-standing cuts through the crystal, relaxed in PBEsol in their shortest repeat, and scaled to each other method's lattice. PBEsol+SOC has spin–orbit coupling. Sizes are nominal. The ballistic conductance counts the open channels at 300 K, and isn't a resistivity. It hasn't been checked against measurements."}], "members": [{"member": "the 3.03 nm (110) film of Cu (fcc), along [1-10]", "r²SCAN": 1.14, "PBEsol": 1.16, "RPBE": 1.09}, {"member": "the 3.04 nm (100) film of Cu (fcc), along [011]", "r²SCAN": 1.16, "PBEsol": 1.16, "RPBE": 1.09}, {"member": "the 3.10 nm (111) film of Cu (fcc), along [10-1]", "r²SCAN": 1.17, "PBEsol": 1.18, "RPBE": 1.11}, {"member": "the 2.80 nm (001) film of Al3Zr (D023) with both faces ending in Al that, as cut, lies 2.14 Å above the next layer, of Al and Zr, along [010]", "r²SCAN": 0.459, "PBEsol": 0.467, "RPBE": 0.458, "PBEsol+SOC": 0.464}, {"member": "the 2.83 nm (001) film of Os2Al3 (Os2Al3 type) with both faces ending in Al that, as cut, lies 1.26 Å above the next layer, of Os, along [010]", "r²SCAN": 0.52, "PBEsol": 0.539, "RPBE": 0.518, "PBEsol+SOC": 0.545}, {"member": "the 2.83 nm (110) film of CuAl2 (θ phase) with both faces ending in Al that, as cut, lies 0.77 Å above the next layer, of Cu, along [001]", "r²SCAN": 0.997, "PBEsol": 1.02, "RPBE": 1.0}, {"member": "the 2.84 nm (10-10) film of Ni2Al3 (D513) with both faces ending in Al, along [1-210]", "r²SCAN": 0.519, "PBEsol": 0.539, "RPBE": 0.521}, {"member": "the 2.84 nm (111) film of Al2Sc (C15) with both faces ending in Al that, as cut, lies 1.64 Å above the next layer, of Sc, along [10-1]", "r²SCAN": 0.427, "PBEsol": 0.429, "RPBE": 0.419}, {"member": "the 2.85 nm (001) film of TaP (TaAs type) whose faces are the two unlike sides of one cut, with the upper ending in Ta, along [100]", "note": "It has moments in r²SCAN, unlike the bulk in these runs. r²SCAN tends to overestimate a metal's moments, so they may be too large or spurious. The methods differ by over half on the largest moment, which is part of their spread.", "r²SCAN": 0.233, "PBEsol": 0.346, "RPBE": 0.251, "PBEsol+SOC": 0.312}, {"member": "the 2.86 nm (001) film of Ru2Al3 (Os2Al3 type) with both faces ending in Al that, as cut, lies 1.26 Å above the next layer, of Ru, along [010]", "r²SCAN": 0.486, "PBEsol": 0.49, "RPBE": 0.475, "PBEsol+SOC": 0.489}, {"member": "the 2.87 nm (100) film of NiSi2 (fluorite) with both faces ending in Si, along [011]", "r²SCAN": 0.601, "PBEsol": 0.624, "RPBE": 0.602}, {"member": "the 2.87 nm (100) film of ScAl (CsCl type) with both faces ending in Al, along [010]", "r²SCAN": 0.36, "PBEsol": 0.363, "RPBE": 0.377}, {"member": "the 2.88 nm (001) film of Al3Hf (D022) with both faces ending in Al, along [010]", "r²SCAN": 0.42, "PBEsol": 0.424, "RPBE": 0.434, "PBEsol+SOC": 0.411}, {"member": "the 2.88 nm (101) film of Al3Ti (D022) with both faces ending in Al that, as cut, lies 0.87 Å above the next layer, of Al, along [010]", "r²SCAN": 0.445, "PBEsol": 0.446, "RPBE": 0.435}, {"member": "the 2.90 nm (0001) film of Re (hcp), along [11-20]", "note": "A start with moments didn't settle or gave no result, so a lower magnetic state may be missed.", "r²SCAN": 1.08, "PBEsol": 1.13, "RPBE": 1.08, "PBEsol+SOC": 1.01}, {"member": "the 2.90 nm (10-11) film of Ti (hcp) with both faces ending in Ti that, as cut, lies 0.37 Å above the next layer, along [1-210]", "note": "It has moments in r²SCAN, unlike the bulk in these runs. r²SCAN tends to overestimate a metal's moments, so they may be too large or spurious. The methods differ by over half on the largest moment, which is part of their spread.", "r²SCAN": 0.529, "PBEsol": 0.594, "RPBE": 0.548}, {"member": "the 2.90 nm (100) film of AuAl2 (fluorite) with both faces ending in Al, along [011]", "r²SCAN": 0.733, "PBEsol": 0.744, "RPBE": 0.733, "PBEsol+SOC": 0.625}, {"member": "the 2.90 nm (100) film of CuAl2 (θ phase) with both faces ending in Al that, as cut, lies 1.09 Å above the next layer, of Al, along [001]", "r²SCAN": 0.861, "PBEsol": 0.91, "RPBE": 0.9}, {"member": "the 2.90 nm (100) film of TaC (rock salt), along [011]", "r²SCAN": 1.02, "PBEsol": 1.03, "RPBE": 1.01, "PBEsol+SOC": 1.0}, {"member": "the 2.90 nm (110) film of Mo (bcc), along [1-1-1]", "r²SCAN": 1.24, "PBEsol": 1.33, "RPBE": 1.26, "PBEsol+SOC": 1.31}, {"member": "the 2.91 nm (10-10) film of Cu2Al3 (D513) with both faces ending in Al, along [1-210]", "r²SCAN": 0.526, "PBEsol": 0.549, "RPBE": 0.56}, {"member": "the 2.91 nm (110) film of OsSi (CsCl type), along [001]", "r²SCAN": 0.519, "PBEsol": 0.549, "RPBE": 0.542, "PBEsol+SOC": 0.449}, {"member": "the 2.92 nm (110) film of PtAl2 (fluorite), along [1-10]", "r²SCAN": 0.698, "PBEsol": 0.696, "RPBE": 0.676, "PBEsol+SOC": 0.639}, {"member": "the 2.92 nm (110) film of W (bcc), along [1-1-1]", "r²SCAN": 0.921, "PBEsol": 1.02, "RPBE": 0.937, "PBEsol+SOC": 0.947}, {"member": "the 2.92 nm (111) film of TaN (rock salt) with both faces ending in Ta, along [10-1]", "r²SCAN": 0.94, "PBEsol": 0.949, "RPBE": 0.918, "PBEsol+SOC": 0.874}, {"member": "the 2.92 nm (112) film of TaAs (TaAs type) whose faces are the two unlike sides of one cut, with the upper ending in Ta, along [1-10]", "note": "It has moments in r²SCAN, unlike the bulk in these runs. r²SCAN tends to overestimate a metal's moments, so they may be too large or spurious. The methods differ by over half on the largest moment, which is part of their spread. PBEsol's state has some spin, which PBEsol+SOC leaves out, so their difference needn't have the size, or even the sign, of spin–orbit coupling's own effect. In r²SCAN the conductance changes by over half within 0.1 eV of the chemical potential, so a small error in the levels would move it much.", "r²SCAN": 0.0635, "PBEsol": 0.0977, "RPBE": 0.0898, "PBEsol+SOC": 0.0992}, {"member": "the 2.93 nm (001) film of TaAs (TaAs type) whose faces are the two unlike sides of one cut, with the upper ending in Ta, along [010]", "note": "It has moments in r²SCAN, unlike the bulk in these runs. r²SCAN tends to overestimate a metal's moments, so they may be too large or spurious.", "r²SCAN": 0.178, "PBEsol": 0.233, "RPBE": 0.194}, {"member": "the 2.93 nm (010) film of TiSi2 (C49) with both faces ending in Si that, as cut, lies 1.99 Å above the next layer, of Ti, along [100]", "r²SCAN": 0.411, "PBEsol": 0.424, "RPBE": 0.413}, {"member": "the 2.93 nm (100) film of HfN (rock salt), along [011]", "r²SCAN": 1.01, "PBEsol": 1.04, "RPBE": 1.0, "PBEsol+SOC": 1.01}, {"member": "the 2.93 nm (100) film of PtAl (B20) with both faces ending in Al and Pt that, as cut, lies 0.92 Å above the next layer, of Al and Pt, along [010]", "r²SCAN": 0.179, "PBEsol": 0.182, "RPBE": 0.185, "PBEsol+SOC": 0.168}, {"member": "the 2.93 nm (100) film of TiSi (FeB type) with both faces ending in Ti that, as cut, lies 0.86 Å above the next layer, of Si, along [010]", "r²SCAN": 0.204, "PBEsol": 0.207, "RPBE": 0.205}, {"member": "the 2.94 nm (0001) film of Ta2N (anti-CdI2 type) with both faces ending in Ta that, as cut, lies 1.26 Å above the next layer, of N, along [11-20]", "r²SCAN": 0.555, "PBEsol": 0.569, "RPBE": 0.543, "PBEsol+SOC": 0.535}, {"member": "the 2.94 nm (100) film of Co (fcc), along [011]", "note": "A start with moments didn't settle or gave no result, so a lower magnetic state may be missed.", "PBEsol": 1.44, "r²SCAN": 1.23, "RPBE": 1.39}, {"member": "the 2.94 nm (100) film of Ni (fcc), along [011]", "PBEsol": 1.64, "r²SCAN": 1.56, "RPBE": 1.52}, {"member": "the 2.94 nm (100) film of Pt (fcc), along [011]", "PBEsol": 1.66, "r²SCAN": 1.59, "RPBE": 1.58, "PBEsol+SOC": 1.34}, {"member": "the 2.94 nm (11-20) film of TaN (WC type), along [0001]", "note": "It has moments in r²SCAN, unlike the bulk in these runs. r²SCAN tends to overestimate a metal's moments, so they may be too large or spurious.", "r²SCAN": 0.154, "PBEsol": 0.19, "RPBE": 0.161}, {"member": "the 2.94 nm (110) film of Co (fcc), along [1-10]", "note": "A start with moments didn't settle or gave no result, so a lower magnetic state may be missed.", "PBEsol": 1.38, "r²SCAN": 1.16, "RPBE": 1.3}, {"member": "the 2.94 nm (110) film of MoSi2 (C11b), along [1-1-1]", "r²SCAN": 0.212, "PBEsol": 0.238, "RPBE": 0.222, "PBEsol+SOC": 0.231}, {"member": "the 2.94 nm (110) film of Ni (fcc), along [1-10]", "note": "A start with moments didn't settle or gave no result, so a lower magnetic state may be missed.", "PBEsol": 1.57, "r²SCAN": 1.51, "RPBE": 1.48}, {"member": "the 2.94 nm (111) film of Pt (fcc), along [10-1]", "PBEsol": 1.86, "r²SCAN": 1.78, "RPBE": 1.76, "PBEsol+SOC": 1.55}, {"member": "the 2.94 nm (112) film of NbAs (TaAs type) whose faces are the two unlike sides of one cut, with the upper ending in Nb, along [1-10]", "note": "It has moments in r²SCAN, unlike the bulk in these runs. r²SCAN tends to overestimate a metal's moments, so they may be too large or spurious. The methods differ by over half on the largest moment, which is part of their spread.", "PBEsol": 0.103, "RPBE": 0.0815}, {"member": "the 2.95 nm (001) film of NbAs (TaAs type) whose faces are the two unlike sides of one cut, with the upper ending in Nb, along [010]", "note": "It has moments in r²SCAN, unlike the bulk in these runs. r²SCAN tends to overestimate a metal's moments, so they may be too large or spurious.", "r²SCAN": 0.169, "PBEsol": 0.236, "RPBE": 0.199}, {"member": "the 2.95 nm (10-11) film of Re (hcp) with both faces ending in Re that, as cut, lies 0.35 Å above the next layer, along [1-210]", "r²SCAN": 0.93, "PBEsol": 0.944, "RPBE": 0.918, "PBEsol+SOC": 0.784}, {"member": "the 2.95 nm (110) film of RhAl (CsCl type), along [001]", "r²SCAN": 0.49, "PBEsol": 0.505, "RPBE": 0.495, "PBEsol+SOC": 0.502}, {"member": "the 2.95 nm (110) film of RuAl (CsCl type), along [001]", "note": "It has moments in r²SCAN, unlike the bulk in these runs. r²SCAN tends to overestimate a metal's moments, so they may be too large or spurious. The methods differ by over half on the largest moment, which is part of their spread.", "r²SCAN": 1.18, "PBEsol": 1.2, "RPBE": 1.17, "PBEsol+SOC": 1.17}, {"member": "the 2.95 nm (110) film of TiAl (L10) with both faces ending in Al, along [1-10]", "note": "Its planes and directions are indexed in the four-atom, face-centred cell. It has moments in r²SCAN, unlike the bulk in these runs. r²SCAN tends to overestimate a metal's moments, so they may be too large or spurious. The methods differ by over half on the largest moment, which is part of their spread.", "r²SCAN": 0.617, "PBEsol": 0.751, "RPBE": 0.698}, {"member": "the 2.95 nm (110) film of WSi2 (C11b), along [1-1-1]", "r²SCAN": 0.223, "PBEsol": 0.262, "RPBE": 0.25, "PBEsol+SOC": 0.237}, {"member": "the 2.96 nm (100) film of CoAl (CsCl type) with both faces ending in Al, along [010]", "note": "In r²SCAN a start from larger moments didn't settle or gave no result.", "PBEsol": 0.526, "r²SCAN": 0.458, "RPBE": 0.486}, {"member": "the 2.96 nm (100) film of TiN (rock salt), along [011]", "r²SCAN": 1.2, "PBEsol": 1.21, "RPBE": 1.18}, {"member": "the 2.96 nm (101) film of Al3Hf (D022) with both faces ending in Al that, as cut, lies 0.90 Å above the next layer, of Al, along [010]", "note": "An atom moved by 0.6 Å from the ideal cut, so this has partly rebuilt itself, and may no longer have the named faces or the crystal's packing.", "r²SCAN": 0.418, "PBEsol": 0.417, "RPBE": 0.41, "PBEsol+SOC": 0.412}, {"member": "the 2.96 nm (101) film of MoSi2 (C11b) with both faces ending in Si that, as cut, lies 0.99 Å above the next layer, of Mo, along [010]", "r²SCAN": 0.263, "PBEsol": 0.269, "RPBE": 0.258, "PBEsol+SOC": 0.266}, {"member": "the 2.96 nm (101) film of Pt2Si (space group I4/mmm) with both faces ending in Pt that, as cut, lies 0.82 Å above the next layer, of Si, along [010]", "r²SCAN": 0.4, "PBEsol": 0.401, "RPBE": 0.397, "PBEsol+SOC": 0.383}, {"member": "the 2.96 nm (110) film of Al (fcc), along [1-10]", "r²SCAN": 1.23, "PBEsol": 1.28, "RPBE": 1.27}, {"member": "the 2.96 nm (110) film of IrAl (CsCl type), along [001]", "r²SCAN": 0.415, "PBEsol": 0.428, "RPBE": 0.419, "PBEsol+SOC": 0.402}, {"member": "the 2.96 nm (110) film of Rh (fcc), along [1-10]", "note": "It has moments in r²SCAN, unlike the bulk in these runs. r²SCAN tends to overestimate a metal's moments, so they may be too large or spurious. The methods differ by over half on the largest moment, which is part of their spread.", "r²SCAN": 1.78, "PBEsol": 1.76, "RPBE": 1.7, "PBEsol+SOC": 1.64}, {"member": "the 2.96 nm (111) film of Ta (bcc), along [10-1]", "note": "It has moments in r²SCAN, unlike the bulk in these runs. r²SCAN tends to overestimate a metal's moments, so they may be too large or spurious. The methods differ by over half on the largest moment, which is part of their spread.", "r²SCAN": 0.761, "PBEsol": 0.789, "RPBE": 0.783, "PBEsol+SOC": 0.778}, {"member": "the 2.97 nm (0001) film of Co (hcp), along [11-20]", "PBEsol": 1.14, "r²SCAN": 1.03, "RPBE": 1.08}, {"member": "the 2.97 nm (101) film of WSi2 (C11b) with both faces ending in Si that, as cut, lies 0.99 Å above the next layer, of W, along [010]", "r²SCAN": 0.269, "PBEsol": 0.279, "RPBE": 0.27, "PBEsol+SOC": 0.27}, {"member": "the 2.97 nm (110) film of AuAl2 (fluorite), along [1-10]", "r²SCAN": 0.655, "PBEsol": 0.663, "RPBE": 0.634, "PBEsol+SOC": 0.604}, {"member": "the 2.97 nm (110) film of OsAl (CsCl type), along [001]", "r²SCAN": 1.16, "PBEsol": 1.18, "RPBE": 1.14, "PBEsol+SOC": 1.06}, {"member": "the 2.97 nm (111) film of CoSi2 (fluorite) with both faces ending in Si that, as cut, lies 1.53 Å above the next layer, of Si, along [10-1]", "r²SCAN": 0.741, "PBEsol": 0.76, "RPBE": 0.727}, {"member": "the 2.97 nm (111) film of Nb (bcc), along [10-1]", "note": "It has moments in r²SCAN, unlike the bulk in these runs. r²SCAN tends to overestimate a metal's moments, so they may be too large or spurious. The methods differ by over half on the largest moment, which is part of their spread. In r²SCAN two starts ended in different states of the spins, and this is the lowest that we found.", "r²SCAN": 0.693, "PBEsol": 0.749, "RPBE": 0.7, "PBEsol+SOC": 0.741}, {"member": "the 2.97 nm (111) film of OsSi (CsCl type) with both faces ending in Si, along [10-1]", "r²SCAN": 0.377, "PBEsol": 0.385, "RPBE": 0.397, "PBEsol+SOC": 0.272}, {"member": "the 2.97 nm (111) film of TaC (rock salt) with both faces ending in Ta, along [10-1]", "r²SCAN": 0.528, "PBEsol": 0.606, "RPBE": 0.566, "PBEsol+SOC": 0.585}, {"member": "the 2.97 nm (112) film of Al3Ti (D022), along [11-1]", "note": "It has moments in r²SCAN, unlike the bulk in these runs. r²SCAN tends to overestimate a metal's moments, so they may be too large or spurious. The methods differ by over half on the largest moment, which is part of their spread.", "r²SCAN": 0.352, "PBEsol": 0.363, "RPBE": 0.355}, {"member": "the 2.98 nm (0001) film of WC (WC type) with both faces ending in W, along [11-20]", "r²SCAN": 0.305, "PBEsol": 0.342, "RPBE": 0.313, "PBEsol+SOC": 0.332}, {"member": "the 2.98 nm (001) film of TiSi2 (C54), along [1-10]", "r²SCAN": 0.469, "PBEsol": 0.471, "RPBE": 0.469}, {"member": "the 2.98 nm (10-10) film of Co (hcp) with both faces ending in Co that, as cut, lies 0.71 Å above the next layer, along [1-210]", "note": "A start with moments didn't settle or gave no result, so a lower magnetic state may be missed.", "PBEsol": 1.11, "r²SCAN": 1.07, "RPBE": 1.06}, {"member": "the 2.98 nm (100) film of Ta (bcc), along [001]", "r²SCAN": 1.35, "PBEsol": 1.38, "RPBE": 1.33, "PBEsol+SOC": 1.39}, {"member": "the 2.98 nm (100) film of ZrN (rock salt), along [011]", "r²SCAN": 1.03, "PBEsol": 1.05, "RPBE": 1.01, "PBEsol+SOC": 1.04}, {"member": "the 2.99 nm (0001) film of Cu2Al3 (D513) with both faces ending in Al that, as cut, lies 0.95 Å above the next layer, of Cu, along [11-20]", "note": "It has moments in r²SCAN, unlike the bulk in these runs. r²SCAN tends to overestimate a metal's moments, so they may be too large or spurious. Only r²SCAN's values are of a state with spin, as the other methods' final runs have none, which is part of their spread. In r²SCAN two starts ended in different states of the spins, and this is the lowest that we found.", "r²SCAN": 0.55, "PBEsol": 0.626, "RPBE": 0.611}, {"member": "the 2.99 nm (0001) film of Ru (hcp), along [11-20]", "r²SCAN": 1.5, "PBEsol": 1.51, "RPBE": 1.48, "PBEsol+SOC": 1.5}, {"member": "the 2.99 nm (10-10) film of Pt2Al3 (space group P-3m1) with both faces ending in Al, along [1-210]", "r²SCAN": 0.42, "PBEsol": 0.418, "RPBE": 0.408, "PBEsol+SOC": 0.416}, {"member": "the 2.99 nm (100) film of Al (fcc), along [011]", "r²SCAN": 1.28, "PBEsol": 1.35, "RPBE": 1.33}, {"member": "the 2.99 nm (100) film of Nb (bcc), along [001]", "r²SCAN": 1.43, "PBEsol": 1.46, "RPBE": 1.4, "PBEsol+SOC": 1.45}, {"member": "the 2.99 nm (110) film of CoAl (CsCl type), along [001]", "PBEsol": 0.521, "r²SCAN": 0.459, "RPBE": 0.5}, {"member": "the 2.99 nm (110) film of TiN (rock salt), along [1-10]", "r²SCAN": 0.808, "PBEsol": 0.858, "RPBE": 0.802}, {"member": "the 2.99 nm (111) film of Al (fcc), along [10-1]", "r²SCAN": 1.14, "PBEsol": 1.18, "RPBE": 1.17}, {"member": "the 2.99 nm (111) film of HfN (rock salt) with both faces ending in Hf, along [10-1]", "note": "It has moments in r²SCAN, unlike the bulk in these runs. r²SCAN tends to overestimate a metal's moments, so they may be too large or spurious. The methods differ by over half on the largest moment, which is part of their spread. In r²SCAN two starts ended in different states of the spins, and this is the lowest that we found. In RPBE two starts ended in different states of the spins. ", "r²SCAN": 0.643, "PBEsol": 0.755, "RPBE": 0.645, "PBEsol+SOC": 0.695}, {"member": "the 3.00 nm (010) film of NiSi (MnP type), along [100]", "r²SCAN": 0.577, "PBEsol": 0.578, "RPBE": 0.553}, {"member": "the 3.00 nm (10-10) film of Pd2Al3 (D513) with both faces ending in Al, along [1-210]", "r²SCAN": 0.471, "PBEsol": 0.48, "RPBE": 0.467, "PBEsol+SOC": 0.479}, {"member": "the 3.00 nm (100) film of Mo (bcc), along [001]", "r²SCAN": 0.768, "PBEsol": 0.797, "RPBE": 0.759, "PBEsol+SOC": 0.757}, {"member": "the 3.00 nm (100) film of NiAl (CsCl type) with both faces ending in Al, along [010]", "r²SCAN": 0.963, "PBEsol": 0.98, "RPBE": 0.962}, {"member": "the 3.00 nm (101) film of CuAl2 (θ phase) with both faces ending in Al that, as cut, lies 0.34 Å above the next layer, of Cu, along [1-1-1]", "r²SCAN": 0.558, "PBEsol": 0.576, "RPBE": 0.565}, {"member": "the 3.00 nm (110) film of Ir (fcc), along [1-10]", "r²SCAN": 1.52, "PBEsol": 1.53, "RPBE": 1.5, "PBEsol+SOC": 1.38}, {"member": "the 3.00 nm (111) film of Co (fcc), along [10-1]", "PBEsol": 1.31, "r²SCAN": 1.13, "RPBE": 1.24}, {"member": "the 3.00 nm (111) film of Mo (bcc), along [10-1]", "r²SCAN": 0.493, "PBEsol": 0.536, "RPBE": 0.494, "PBEsol+SOC": 0.504}, {"member": "the 3.00 nm (111) film of Ni (fcc), along [10-1]", "PBEsol": 1.61, "r²SCAN": 1.52, "RPBE": 1.51}, {"member": "the 3.01 nm (0001) film of Ti (hcp), along [11-20]", "note": "It has moments in r²SCAN, unlike the bulk in these runs. r²SCAN tends to overestimate a metal's moments, so they may be too large or spurious. The methods differ by over half on the largest moment, which is part of their spread.", "r²SCAN": 0.578, "PBEsol": 0.746, "RPBE": 0.604}, {"member": "the 3.01 nm (100) film of W (bcc), along [001]", "r²SCAN": 0.703, "PBEsol": 0.747, "RPBE": 0.696, "PBEsol+SOC": 0.591}, {"member": "the 3.01 nm (11-20) film of Os (hcp), along [0001]", "note": "It has moments in r²SCAN, unlike the bulk in these runs. r²SCAN tends to overestimate a metal's moments, so they may be too large or spurious. The methods differ by over half on the largest moment, which is part of their spread.", "r²SCAN": 0.952, "PBEsol": 1.03, "RPBE": 0.997, "PBEsol+SOC": 0.829}, {"member": "the 3.01 nm (110) film of CoSi2 (fluorite), along [1-10]", "r²SCAN": 0.702, "PBEsol": 0.712, "RPBE": 0.688}, {"member": "the 3.01 nm (111) film of RhAl (CsCl type) with both faces ending in Al, along [10-1]", "r²SCAN": 0.364, "PBEsol": 0.374, "RPBE": 0.371, "PBEsol+SOC": 0.376}, {"member": "the 3.01 nm (111) film of RuAl (CsCl type) with both faces ending in Al, along [10-1]", "r²SCAN": 0.892, "PBEsol": 0.889, "RPBE": 0.863, "PBEsol+SOC": 0.862}, {"member": "the 3.01 nm (111) film of TiAl (L10), along [1-10]", "note": "Its planes and directions are indexed in the four-atom, face-centred cell. It has moments in r²SCAN, unlike the bulk in these runs. r²SCAN tends to overestimate a metal's moments, so they may be too large or spurious. The methods differ by over half on the largest moment, which is part of their spread.", "r²SCAN": 0.526, "PBEsol": 0.597, "RPBE": 0.543}, {"member": "the 3.02 nm (0001) film of MoP (WC type) with both faces ending in Mo, along [11-20]", "r²SCAN": 0.563, "PBEsol": 0.613, "RPBE": 0.588, "PBEsol+SOC": 0.605}, {"member": "the 3.02 nm (0001) film of MoP (WC type) with both faces ending in P, along [11-20]", "r²SCAN": 0.527, "PBEsol": 0.57, "RPBE": 0.548, "PBEsol+SOC": 0.566}, {"member": "the 3.02 nm (0001) film of Os (hcp), along [11-20]", "r²SCAN": 1.24, "PBEsol": 1.25, "RPBE": 1.23, "PBEsol+SOC": 1.2}, {"member": "the 3.02 nm (111) film of CoAl (CsCl type) with both faces ending in Al, along [10-1]", "PBEsol": 0.419, "r²SCAN": 0.366, "RPBE": 0.399}, {"member": "the 3.02 nm (111) film of ScAl (CsCl type) with both faces ending in Al, along [10-1]", "r²SCAN": 0.243, "PBEsol": 0.246, "RPBE": 0.248}, {"member": "the 3.02 nm (111) film of W (bcc), along [10-1]", "r²SCAN": 0.413, "PBEsol": 0.446, "RPBE": 0.428, "PBEsol+SOC": 0.379}, {"member": "the 3.03 nm (0001) film of TaN (WC type) with both faces ending in Ta, along [11-20]", "note": "It has moments in r²SCAN, unlike the bulk in these runs. r²SCAN tends to overestimate a metal's moments, so they may be too large or spurious. The methods differ by over half on the largest moment, which is part of their spread. In r²SCAN two starts ended in different states of the spins, and this is the lowest that we found.", "r²SCAN": 0.184, "PBEsol": 0.246, "RPBE": 0.241, "PBEsol+SOC": 0.223}, {"member": "the 3.03 nm (10-10) film of WC (WC type) whose faces are the two unlike sides of one cut, with the upper ending in C, along [0001]", "note": "It has moments in r²SCAN, unlike the bulk in these runs. r²SCAN tends to overestimate a metal's moments, so they may be too large or spurious. The methods differ by over half on the largest moment, which is part of their spread. In r²SCAN two starts ended in different states of the spins. ", "r²SCAN": 0.359, "PBEsol": 0.411, "RPBE": 0.384, "PBEsol+SOC": 0.378}, {"member": "the 3.03 nm (110) film of Al3Sc (L12) with both faces ending in Al, along [001]", "r²SCAN": 0.509, "PBEsol": 0.513, "RPBE": 0.511}, {"member": "the 3.03 nm (111) film of IrAl (CsCl type) with both faces ending in Al, along [10-1]", "r²SCAN": 0.305, "PBEsol": 0.302, "RPBE": 0.294, "PBEsol+SOC": 0.297}, {"member": "the 3.03 nm (111) film of OsAl (CsCl type) with both faces ending in Al, along [10-1]", "r²SCAN": 0.895, "PBEsol": 0.888, "RPBE": 0.868, "PBEsol+SOC": 0.795}, {"member": "the 3.04 nm (100) film of Rh (fcc), along [011]", "r²SCAN": 1.78, "PBEsol": 1.85, "RPBE": 1.77, "PBEsol+SOC": 1.73}, {"member": "the 3.04 nm (110) film of NiAl (CsCl type), along [001]", "r²SCAN": 0.942, "PBEsol": 0.957, "RPBE": 0.926}, {"member": "the 3.04 nm (110) film of Ta (bcc), along [1-1-1]", "note": "A start with moments didn't settle or gave no result, so a lower magnetic state may be missed.", "r²SCAN": 1.36, "PBEsol": 1.43, "RPBE": 1.34, "PBEsol+SOC": 1.4}, {"member": "the 3.04 nm (111) film of ZrN (rock salt) with both faces ending in Zr, along [10-1]", "note": "It has moments in r²SCAN, unlike the bulk in these runs. r²SCAN tends to overestimate a metal's moments, so they may be too large or spurious. The methods differ by over half on the largest moment, which is part of their spread. PBEsol's state has some spin, which PBEsol+SOC leaves out, so their difference needn't have the size, or even the sign, of spin–orbit coupling's own effect. In PBEsol and RPBE two starts ended in different states of the spins. ", "r²SCAN": 0.619, "PBEsol": 0.695, "RPBE": 0.611, "PBEsol+SOC": 0.717}, {"member": "the 3.04 nm (112) film of TaP (TaAs type) whose faces are the two unlike sides of one cut, with the upper ending in Ta, along [1-10]", "note": "It has moments in r²SCAN, unlike the bulk in these runs. r²SCAN tends to overestimate a metal's moments, so they may be too large or spurious. The methods differ by over half on the largest moment, which is part of their spread.", "r²SCAN": 0.0978, "PBEsol": 0.114, "RPBE": 0.102, "PBEsol+SOC": 0.107}, {"member": "the 3.05 nm (001) film of TiAl (L10) with both faces ending in Al, along [1-10]", "note": "Its planes and directions are indexed in the four-atom, face-centred cell.", "r²SCAN": 0.722, "PBEsol": 0.759, "RPBE": 0.719}, {"member": "the 3.05 nm (10-10) film of Ru (hcp) with both faces ending in Ru that, as cut, lies 0.78 Å above the next layer, along [1-210]", "note": "It has moments in r²SCAN, unlike the bulk in these runs. r²SCAN tends to overestimate a metal's moments, so they may be too large or spurious. The methods differ by over half on the largest moment, which is part of their spread.", "r²SCAN": 1.25, "PBEsol": 1.25, "RPBE": 1.22}, {"member": "the 3.05 nm (10-10) film of TaN (WC type) whose faces are the two unlike sides of one cut, with the upper ending in Ta, along [0001]", "r²SCAN": 0.18, "PBEsol": 0.189, "RPBE": 0.181, "PBEsol+SOC": 0.192}, {"member": "the 3.05 nm (10-10) film of Ti (hcp) with both faces ending in Ti that, as cut, lies 0.85 Å above the next layer, along [1-210]", "note": "It has moments in r²SCAN, unlike the bulk in these runs. r²SCAN tends to overestimate a metal's moments, so they may be too large or spurious.", "PBEsol": 0.631, "RPBE": 0.588}, {"member": "the 3.05 nm (110) film of Ag (fcc), along [1-10]", "r²SCAN": 0.918, "PBEsol": 0.929, "RPBE": 0.851, "PBEsol+SOC": 0.928}, {"member": "the 3.05 nm (110) film of Nb (bcc), along [1-1-1]", "r²SCAN": 1.48, "PBEsol": 1.51, "RPBE": 1.47, "PBEsol+SOC": 1.49}, {"member": "the 3.05 nm (110) film of NiSi2 (fluorite), along [1-10]", "r²SCAN": 0.418, "PBEsol": 0.433, "RPBE": 0.442}, {"member": "the 3.05 nm (110) film of Pt (fcc), along [1-10]", "PBEsol": 1.91, "r²SCAN": 1.82, "RPBE": 1.83, "PBEsol+SOC": 1.41}, {"member": "the 3.05 nm (112) film of Al3Hf (D022), along [11-1]", "r²SCAN": 0.331, "PBEsol": 0.333, "RPBE": 0.327, "PBEsol+SOC": 0.326}, {"member": "the 3.06 nm (001) film of NiSi (MnP type) with both faces ending in Si that, as cut, lies 0.59 Å above the next layer, of Ni, along [010]", "note": "It has moments in r²SCAN, unlike the bulk in these runs. r²SCAN tends to overestimate a metal's moments, so they may be too large or spurious. Only r²SCAN's values are of a state with spin, as the other methods' final runs have none, which is part of their spread. In r²SCAN two starts ended in different states of the spins, and this is the lowest that we found.", "r²SCAN": 0.506, "PBEsol": 0.521, "RPBE": 0.511}, {"member": "the 3.06 nm (100) film of Al3Sc (L12) with both faces ending in Al, along [010]", "r²SCAN": 0.525, "PBEsol": 0.52, "RPBE": 0.518}, {"member": "the 3.06 nm (100) film of RuSi (CsCl type) with both faces ending in Si, along [010]", "r²SCAN": 0.484, "PBEsol": 0.488, "RPBE": 0.494, "PBEsol+SOC": 0.477}, {"member": "the 3.06 nm (11-20) film of WC (WC type), along [0001]", "note": "It has moments in r²SCAN, unlike the bulk in these runs. r²SCAN tends to overestimate a metal's moments, so they may be too large or spurious. The methods differ by over half on the largest moment, which is part of their spread.", "r²SCAN": 0.286, "PBEsol": 0.31, "RPBE": 0.297, "PBEsol+SOC": 0.312}, {"member": "the 3.06 nm (110) film of Au (fcc), along [1-10]", "r²SCAN": 0.915, "PBEsol": 0.921, "RPBE": 0.872, "PBEsol+SOC": 0.912}, {"member": "the 3.06 nm (111) film of NiAl (CsCl type) with both faces ending in Al, along [10-1]", "r²SCAN": 0.712, "PBEsol": 0.716, "RPBE": 0.711}, {"member": "the 3.06 nm (111) film of TiN (rock salt) with both faces ending in Ti, along [10-1]", "note": "It has moments in r²SCAN, unlike the bulk in these runs. r²SCAN tends to overestimate a metal's moments, so they may be too large or spurious.", "r²SCAN": 0.702, "PBEsol": 0.715, "RPBE": 0.694}, {"member": "the 3.07 nm (100) film of CoSi (B20) with both faces ending in Co and Si that, as cut, lies 0.87 Å above the next layer, of Co and Si, along [010]", "note": "It has moments in r²SCAN, unlike the bulk in these runs. r²SCAN tends to overestimate a metal's moments, so they may be too large or spurious. The methods differ by over half on the largest moment, which is part of their spread.", "r²SCAN": 0.128, "PBEsol": 0.176, "RPBE": 0.149, "PBEsol+SOC": 0.174}, {"member": "the 3.07 nm (100) film of CoSi (B20) with both faces ending in Co and Si that, as cut, lies 1.32 Å above the next layer, of Co and Si, along [010]", "note": "It has moments in r²SCAN, unlike the bulk in these runs. r²SCAN tends to overestimate a metal's moments, so they may be too large or spurious. The methods differ by over half on the largest moment, which is part of their spread. In RPBE the conductance changes by over half within 0.1 eV of the chemical potential, so a small error in the levels would move it much.", "r²SCAN": 0.121, "PBEsol": 0.142, "RPBE": 0.148}, {"member": "the 3.07 nm (100) film of NiSi (MnP type) with both faces ending in Si that, as cut, lies 0.87 Å above the next layer, of Ni, along [010]", "r²SCAN": 0.497, "PBEsol": 0.505, "RPBE": 0.483}, {"member": "the 3.07 nm (111) film of Al3Sc (L12), along [10-1]", "r²SCAN": 0.377, "PBEsol": 0.381, "RPBE": 0.376}, {"member": "the 3.07 nm (111) film of CoSi2 (fluorite) with both faces ending in Si that, as cut, lies 0.77 Å above the next layer, of Co, along [10-1]", "r²SCAN": 0.757, "PBEsol": 0.756, "RPBE": 0.733}, {"member": "the 3.07 nm (112) film of NbP (TaAs type) whose faces are the two unlike sides of one cut, with the upper ending in Nb, along [1-10]", "note": "It has moments in r²SCAN, unlike the bulk in these runs. r²SCAN tends to overestimate a metal's moments, so they may be too large or spurious. The methods differ by over half on the largest moment, which is part of their spread.", "r²SCAN": 0.0842, "PBEsol": 0.104, "RPBE": 0.0999, "PBEsol+SOC": 0.103}, {"member": "the 3.08 nm (001) film of Pt2Si (space group I4/mmm) with both faces ending in Si, along [010]", "r²SCAN": 0.369, "PBEsol": 0.371, "RPBE": 0.368, "PBEsol+SOC": 0.337}, {"member": "the 3.08 nm (10-10) film of MoP (WC type) whose faces are the two unlike sides of one cut, with the upper ending in P, along [0001]", "r²SCAN": 0.566, "PBEsol": 0.582, "RPBE": 0.566, "PBEsol+SOC": 0.576}, {"member": "the 3.08 nm (100) film of Ag (fcc), along [011]", "r²SCAN": 0.887, "PBEsol": 0.905, "RPBE": 0.832, "PBEsol+SOC": 0.903}, {"member": "the 3.08 nm (100) film of Ir (fcc), along [011]", "r²SCAN": 1.65, "PBEsol": 1.69, "RPBE": 1.64, "PBEsol+SOC": 1.5}, {"member": "the 3.08 nm (100) film of TaN (rock salt), along [011]", "note": "In this crystal's thicker (100) films even the interior relaxes away from rock salt, by about 0.2 Å, to below the ideal crystal that is our reference. So on the whole the excess energy for each area keeps falling with thickness (in r²SCAN from 1.03 J/m² at 0.44 nm to −0.61 at 3.08 nm), and isn't a surface energy. Nor is the conductance over the bulk's only an effect of size. An atom moved by 0.6 Å from the ideal cut, so this has partly rebuilt itself, and may no longer have the named faces or the crystal's packing.", "r²SCAN": 1.48, "PBEsol": 1.52, "RPBE": 1.48, "PBEsol+SOC": 1.4}, {"member": "the 3.08 nm (111) film of Ag (fcc), along [10-1]", "r²SCAN": 0.898, "PBEsol": 0.922, "RPBE": 0.857, "PBEsol+SOC": 0.922}, {"member": "the 3.08 nm (111) film of Rh (fcc), along [10-1]", "note": "It has moments in r²SCAN, unlike the bulk in these runs. r²SCAN tends to overestimate a metal's moments, so they may be too large or spurious. The methods differ by over half on the largest moment, which is part of their spread.", "r²SCAN": 1.83, "PBEsol": 1.86, "RPBE": 1.78, "PBEsol+SOC": 1.84}, {"member": "the 3.09 nm (010) film of TiSi2 (C54) with both faces ending in Si that, as cut, lies 0.72 Å above the next layer, of Ti, along [100]", "r²SCAN": 0.589, "PBEsol": 0.591, "RPBE": 0.583}, {"member": "the 3.09 nm (10-10) film of Os (hcp) with both faces ending in Os that, as cut, lies 0.79 Å above the next layer, along [1-210]", "note": "It has moments in r²SCAN, unlike the bulk in these runs. r²SCAN tends to overestimate a metal's moments, so they may be too large or spurious. The methods differ by over half on the largest moment, which is part of their spread.", "r²SCAN": 1.14, "PBEsol": 1.13, "RPBE": 1.1, "PBEsol+SOC": 1.03}, {"member": "the 3.09 nm (100) film of OsSi (CsCl type) with both faces ending in Si, along [010]", "note": "It has moments in r²SCAN, unlike the bulk in these runs. r²SCAN tends to overestimate a metal's moments, so they may be too large or spurious. The methods differ by over half on the largest moment, which is part of their spread. In r²SCAN two starts ended in different states of the spins, and this is the lowest that we found. PBEsol's state has some spin, which PBEsol+SOC leaves out, so their difference needn't have the size, or even the sign, of spin–orbit coupling's own effect.", "r²SCAN": 0.436, "PBEsol": 0.533, "RPBE": 0.516, "PBEsol+SOC": 0.479}, {"member": "the 3.09 nm (101) film of Os2Al3 (Os2Al3 type) with both faces ending in Al that, as cut, lies 0.59 Å above the next layer, of Al, along [010]", "note": "It has moments in r²SCAN, unlike the bulk in these runs. r²SCAN tends to overestimate a metal's moments, so they may be too large or spurious. The methods differ by over half on the largest moment, which is part of their spread. PBEsol's state has some spin, which PBEsol+SOC leaves out, so their difference needn't have the size, or even the sign, of spin–orbit coupling's own effect.", "r²SCAN": 0.441, "PBEsol": 0.523, "RPBE": 0.479, "PBEsol+SOC": 0.524}, {"member": "the 3.10 nm (0001) film of Al3Ir (space group P6_3/mmc) with both faces ending in Al that, as cut, lies 1.32 Å above the next layer, of Al and Ir, along [11-20]", "note": "It has moments in r²SCAN, unlike the bulk in these runs. r²SCAN tends to overestimate a metal's moments, so they may be too large or spurious.", "r²SCAN": 0.282, "PBEsol": 0.316, "RPBE": 0.305}, {"member": "the 3.10 nm (0001) film of Pd2Al3 (D513) with both faces ending in Al that, as cut, lies 1.02 Å above the next layer, of Pd, along [11-20]", "r²SCAN": 0.526, "PBEsol": 0.546, "RPBE": 0.539, "PBEsol+SOC": 0.546}, {"member": "the 3.10 nm (100) film of Au (fcc), along [011]", "r²SCAN": 0.882, "PBEsol": 0.877, "RPBE": 0.859, "PBEsol+SOC": 0.881}, {"member": "the 3.10 nm (100) film of CoSi2 (fluorite) with both faces ending in Si, along [011]", "r²SCAN": 0.784, "PBEsol": 0.791, "RPBE": 0.768}, {"member": "the 3.10 nm (110) film of CoSi (B20) with both faces ending in Si that, as cut, lies 0.58 Å above the next layer, of Co and Si, along [001]", "note": "It has moments in r²SCAN, unlike the bulk in these runs. r²SCAN tends to overestimate a metal's moments, so they may be too large or spurious. The methods differ by over half on the largest moment, which is part of their spread.", "r²SCAN": 0.101, "PBEsol": 0.153, "RPBE": 0.14}, {"member": "the 3.10 nm (110) film of PtAl (B20) with both faces ending in Al that, as cut, lies 0.65 Å above the next layer, of Al and Pt, along [001]", "r²SCAN": 0.242, "PBEsol": 0.246, "RPBE": 0.25}, {"member": "the 3.10 nm (110) film of ScAl (CsCl type), along [001]", "r²SCAN": 0.391, "PBEsol": 0.388, "RPBE": 0.387}, {"member": "the 3.10 nm (111) film of Au (fcc), along [10-1]", "r²SCAN": 0.901, "PBEsol": 0.923, "RPBE": 0.867, "PBEsol+SOC": 0.922}, {"member": "the 3.10 nm (111) film of TiSi2 (C54) with both faces ending in Si that, as cut, lies 0.28 Å above the next layer, of Si, along [1-10]", "note": "An atom moved by 0.7 Å from the ideal cut, so this has partly rebuilt itself, and may no longer have the named faces or the crystal's packing.", "r²SCAN": 0.452, "PBEsol": 0.455, "RPBE": 0.445}, {"member": "the 3.11 nm (0001) film of Pt2Al3 (space group P-3m1) with both faces ending in Al that, as cut, lies 0.97 Å above the next layer, of Pt, along [11-20]", "r²SCAN": 0.48, "PBEsol": 0.486, "RPBE": 0.475, "PBEsol+SOC": 0.474}, {"member": "the 3.11 nm (10-10) film of Re (hcp) with both faces ending in Re that, as cut, lies 0.80 Å above the next layer, along [1-210]", "r²SCAN": 0.955, "PBEsol": 0.978, "RPBE": 0.948, "PBEsol+SOC": 0.841}, {"member": "the 3.11 nm (110) film of CuAl2 (θ phase) with both faces ending in Al that, as cut, lies 1.35 Å above the next layer, of Al, along [001]", "r²SCAN": 0.88, "PBEsol": 0.905, "RPBE": 0.885}, {"member": "the 3.11 nm (111) film of Ir (fcc), along [10-1]", "r²SCAN": 1.77, "PBEsol": 1.78, "RPBE": 1.75, "PBEsol+SOC": 1.7}, {"member": "the 3.11 nm (111) film of NiSi2 (fluorite) with both faces ending in Si that, as cut, lies 0.78 Å above the next layer, of Ni, along [10-1]", "r²SCAN": 0.462, "PBEsol": 0.477, "RPBE": 0.481}, {"member": "the 3.12 nm (001) film of WSi2 (C11b) with both faces ending in Si that, as cut, lies 1.29 Å above the next layer, of W, along [010]", "r²SCAN": 0.199, "PBEsol": 0.216, "RPBE": 0.206, "PBEsol+SOC": 0.21}, {"member": "the 3.12 nm (111) film of AuAl2 (fluorite) with both faces ending in Al that, as cut, lies 0.87 Å above the next layer, of Au, along [10-1]", "r²SCAN": 0.622, "PBEsol": 0.616, "RPBE": 0.594, "PBEsol+SOC": 0.564}, {"member": "the 3.13 nm (001) film of MoSi2 (C11b) with both faces ending in Si that, as cut, lies 1.29 Å above the next layer, of Mo, along [010]", "r²SCAN": 0.167, "PBEsol": 0.183, "RPBE": 0.171, "PBEsol+SOC": 0.182}, {"member": "the 3.13 nm (100) film of RhAl (CsCl type) with both faces ending in Al, along [010]", "note": "It has moments in r²SCAN, unlike the bulk in these runs. r²SCAN tends to overestimate a metal's moments, so they may be too large or spurious.", "r²SCAN": 0.512, "PBEsol": 0.563, "RPBE": 0.545}, {"member": "the 3.13 nm (100) film of RuAl (CsCl type) with both faces ending in Al, along [010]", "r²SCAN": 1.09, "PBEsol": 1.11, "RPBE": 1.07, "PBEsol+SOC": 1.11}, {"member": "the 3.14 nm (001) film of IrSi (MnP type) with both faces ending in Si that, as cut, lies 0.89 Å above the next layer, of Ir, along [010]", "r²SCAN": 0.644, "PBEsol": 0.664, "RPBE": 0.638, "PBEsol+SOC": 0.65}, {"member": "the 3.14 nm (100) film of IrAl (CsCl type) with both faces ending in Al, along [010]", "note": "It has moments in r²SCAN, unlike the bulk in these runs. r²SCAN tends to overestimate a metal's moments, so they may be too large or spurious.", "r²SCAN": 0.331, "PBEsol": 0.401, "RPBE": 0.389}, {"member": "the 3.15 nm (100) film of OsAl (CsCl type) with both faces ending in Al, along [010]", "r²SCAN": 1.12, "PBEsol": 1.13, "RPBE": 1.1, "PBEsol+SOC": 1.03}, {"member": "the 3.15 nm (100) film of PtAl2 (fluorite) with both faces ending in Al, along [011]", "r²SCAN": 0.759, "PBEsol": 0.754, "RPBE": 0.733, "PBEsol+SOC": 0.664}, {"member": "the 3.16 nm (010) film of HfSi2 (C49) with both faces ending in Si that, as cut, lies 2.10 Å above the next layer, of Hf, along [001]", "r²SCAN": 0.403, "PBEsol": 0.413, "RPBE": 0.412, "PBEsol+SOC": 0.384}, {"member": "the 3.21 nm (001) film of Al3Ti (D022) with both faces ending in Al, along [010]", "r²SCAN": 0.39, "PBEsol": 0.387, "RPBE": 0.392}, {"member": "the 3.22 nm (010) film of ZrSi2 (C49) with both faces ending in Si that, as cut, lies 2.14 Å above the next layer, of Zr, along [001]", "r²SCAN": 0.384, "PBEsol": 0.4, "RPBE": 0.398, "PBEsol+SOC": 0.39}], "agreement": {"margin": 0.03, "all methods": {"on_each_member's_sign": {"agree": 170, "disagree": 0}, "on_each_pair's_order": {"agree": 13180, "disagree": 123, "too_close_to_tell": 1062}}, "RPBE against PBEsol": {"on_each_member's_sign": {"agree": 170, "disagree": 0}, "on_each_pair's_order": {"agree": 13478, "disagree": 10, "too_close_to_tell": 877}, "mean_difference": -0.0295, "mean_absolute_difference_as_percent_of_the_mean_size": 4.1, "mean_absolute_difference_in_changes_between_members_as_percent_of_their_mean_size": 6.1}, "r²SCAN against PBEsol": {"on_each_member's_sign": {"agree": 168, "disagree": 0}, "on_each_pair's_order": {"agree": 13029, "disagree": 43, "too_close_to_tell": 956}, "mean_difference": -0.0322, "mean_absolute_difference_as_percent_of_the_mean_size": 4.4, "mean_absolute_difference_in_changes_between_members_as_percent_of_their_mean_size": 7.7}, "PBEsol+SOC against PBEsol": {"on_each_member's_sign": {"agree": 98, "disagree": 0}, "on_each_pair's_order": {"agree": 4421, "disagree": 49, "too_close_to_tell": 283}, "mean_difference": -0.049, "mean_absolute_difference_as_percent_of_the_mean_size": 6.4, "mean_absolute_difference_in_changes_between_members_as_percent_of_their_mean_size": 12.8}}}]}